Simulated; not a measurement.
{"series": "Guests on sites of W at the stacking fault on (1 1 0), with a shift of 1/4[1 -1 1] in C11b WSi2", "what_changes": "the guest", "about": "These values are gathered from the members' own records, and the series may have further members that aren't given here. A pair of members is compared in the methods that have both. The methods disagree on it if two put it in opposite orders, each by more than any stated margin, and it's otherwise too close to tell if one is within that margin. Signs are counted likewise. A percentage is null where the mean size is within the margin. Agreement between methods doesn't show that they're right.", "quantities": [{"quantity": "the segregation energy on the site nearest the fault's middle, in eV", "methods_and_checks": ["Each energy is against a site far from the fault, and is negative where the fault binds the guest. r²SCAN relaxed a member in our DFT code, with plane waves and PAW, and any other functional is a single point on that structure, scaled to its own volume but for HSE06 and TASK. These segregation energies haven't been checked against measurements."], "members": [{"member": "a vacancy of W", "r2SCAN": 0.12, "PBEsol": 0.127, "RPBE": 0.066}, {"member": "Mg on a site of W", "r2SCAN": 0.06, "PBEsol": 0.088, "RPBE": 0.074}, {"member": "Al on a site of W", "r2SCAN": -0.292, "PBEsol": -0.213, "RPBE": -0.214}, {"member": "Si on a site of W", "note": "The guest lies 0.45 Å off its site at the reference, and not every direction was tried at each site. ", "r2SCAN": -0.653, "PBEsol": -0.575, "RPBE": -0.557}, {"member": "Sc on a site of W", "r2SCAN": -0.524, "PBEsol": -0.447, "RPBE": -0.431}, {"member": "Ti on a site of W", "r2SCAN": -0.344, "PBEsol": -0.305, "RPBE": -0.293}, {"member": "V on a site of W", "r2SCAN": -0.203, "PBEsol": -0.198, "RPBE": -0.187}, {"member": "Fe on a site of W", "note": "In PBEsol the largest moments at the main sites are 1.32, 0.4 and 1.43 μB, unlike r²SCAN's, so its energies are of another magnetic state.", "r2SCAN": 0.272, "PBEsol": 0.084, "RPBE": 0.138}, {"member": "Co on a site of W", "note": "The guest's moment differs by over 1 μB between sites, so their energies are of unlike magnetic states. In PBEsol the largest moments at the main sites are 0, 0 and 0 μB, unlike r²SCAN's, so its energies are of another magnetic state.", "r2SCAN": 0.209, "PBEsol": 0.075, "RPBE": 0.071}, {"member": "Ni on a site of W", "r2SCAN": 0.401, "PBEsol": 0.378, "RPBE": 0.351}, {"member": "Cu on a site of W", "r2SCAN": 0.48, "PBEsol": 0.448, "RPBE": 0.418}, {"member": "Ga on a site of W", "r2SCAN": -0.104, "PBEsol": -0.061, "RPBE": -0.048, "r2SCAN in VASP": -0.102}, {"member": "Ge on a site of W", "r2SCAN": -0.375, "PBEsol": -0.292, "RPBE": -0.257}, {"member": "Zr on a site of W", "r2SCAN": -0.265, "PBEsol": -0.229, "RPBE": -0.222}, {"member": "Nb on a site of W", "r2SCAN": -0.1, "PBEsol": -0.095, "RPBE": -0.091}, {"member": "Mo on a site of W", "r2SCAN": -0.067, "PBEsol": -0.065, "RPBE": -0.066}, {"member": "Ru on a site of W", "r2SCAN": -0.138, "PBEsol": -0.109, "RPBE": -0.129}, {"member": "Pd on a site of W", "r2SCAN": 0.478, "PBEsol": 0.461, "RPBE": 0.434}, {"member": "Hf on a site of W", "r2SCAN": -0.276, "PBEsol": -0.232, "RPBE": -0.226}, {"member": "Ta on a site of W", "r2SCAN": -0.076, "PBEsol": -0.069, "RPBE": -0.065, "r2SCAN in VASP": -0.077}, {"member": "Pt on a site of W", "r2SCAN": 0.334, "PBEsol": 0.329, "RPBE": 0.312}], "agreement": {"margin": 0.01, "all methods": {"on_each_member's_sign": {"agree": 21, "disagree": 0}, "on_each_pair's_order": {"agree": 195, "disagree": 8, "too_close_to_tell": 7}}, "PBEsol against r2SCAN": {"on_each_member's_sign": {"agree": 21, "disagree": 0}, "on_each_pair's_order": {"agree": 196, "disagree": 6, "too_close_to_tell": 8}, "mean_difference": 0.00776, "mean_absolute_difference_as_percent_of_the_mean_size": 16.7, "mean_absolute_difference_in_changes_between_members_as_percent_of_their_mean_size": 18.0}, "RPBE against r2SCAN": {"on_each_member's_sign": {"agree": 21, "disagree": 0}, "on_each_pair's_order": {"agree": 198, "disagree": 4, "too_close_to_tell": 8}, "mean_difference": 0.00671, "mean_absolute_difference_as_percent_of_the_mean_size": 19.9, "mean_absolute_difference_in_changes_between_members_as_percent_of_their_mean_size": 21.1}, "r2SCAN in VASP against r2SCAN": {"on_each_member's_sign": {"agree": 2, "disagree": 0}, "on_each_pair's_order": {"agree": 1, "disagree": 0}, "mean_difference": 0.0005, "mean_absolute_difference_as_percent_of_the_mean_size": 1.7, "mean_absolute_difference_in_changes_between_members_as_percent_of_their_mean_size": 10.7}}}, {"quantity": "the segregation energy on the next site, 3.4 Å from the fault's middle, in eV", "methods_and_checks": ["Each energy is against a site far from the fault, and is negative where the fault binds the guest. r²SCAN relaxed a member in our DFT code, with plane waves and PAW, and any other functional is a single point on that structure, scaled to its own volume but for HSE06 and TASK. These segregation energies haven't been checked against measurements."], "members": [{"member": "a vacancy of W", "r2SCAN": -0.429, "PBEsol": -0.384, "RPBE": -0.385}, {"member": "Mg on a site of W", "r2SCAN": -0.23, "PBEsol": -0.207, "RPBE": -0.214}, {"member": "Al on a site of W", "r2SCAN": -0.219, "PBEsol": -0.203, "RPBE": -0.213}, {"member": "Si on a site of W", "note": "The guest lies 0.45 Å off its site at the reference, and not every direction was tried at each site. ", "r2SCAN": -0.468, "PBEsol": -0.438, "RPBE": -0.448}, {"member": "Sc on a site of W", "r2SCAN": -0.347, "PBEsol": -0.323, "RPBE": -0.316}, {"member": "Ti on a site of W", "r2SCAN": -0.238, "PBEsol": -0.22, "RPBE": -0.218}, {"member": "V on a site of W", "r2SCAN": -0.116, "PBEsol": -0.108, "RPBE": -0.11}, {"member": "Fe on a site of W", "note": "In PBEsol the largest moments at the main sites are 1.32, 0.4 and 1.43 μB, unlike r²SCAN's, so its energies are of another magnetic state.", "r2SCAN": -0.139, "PBEsol": -0.09, "RPBE": -0.11}, {"member": "Co on a site of W", "note": "The guest's moment differs by over 1 μB between sites, so their energies are of unlike magnetic states. In PBEsol the largest moments at the main sites are 0, 0 and 0 μB, unlike r²SCAN's, so its energies are of another magnetic state.", "r2SCAN": -0.203, "PBEsol": -0.331, "RPBE": -0.318}, {"member": "Ni on a site of W", "r2SCAN": -0.384, "PBEsol": -0.347, "RPBE": -0.341}, {"member": "Cu on a site of W", "r2SCAN": -0.319, "PBEsol": -0.289, "RPBE": -0.286}, {"member": "Ga on a site of W", "r2SCAN": -0.309, "PBEsol": -0.292, "RPBE": -0.298, "r2SCAN in VASP": -0.312}, {"member": "Ge on a site of W", "r2SCAN": -0.43, "PBEsol": -0.367, "RPBE": -0.361}, {"member": "Zr on a site of W", "r2SCAN": -0.303, "PBEsol": -0.28, "RPBE": -0.275}, {"member": "Nb on a site of W", "r2SCAN": -0.139, "PBEsol": -0.131, "RPBE": -0.129}, {"member": "Mo on a site of W", "r2SCAN": -0.038, "PBEsol": -0.033, "RPBE": -0.033}, {"member": "Ru on a site of W", "r2SCAN": 0.061, "PBEsol": 0.057, "RPBE": 0.041}, {"member": "Pd on a site of W", "r2SCAN": -0.293, "PBEsol": -0.253, "RPBE": -0.254}, {"member": "Hf on a site of W", "r2SCAN": -0.276, "PBEsol": -0.255, "RPBE": -0.252}, {"member": "Ta on a site of W", "r2SCAN": -0.113, "PBEsol": -0.108, "RPBE": -0.107, "r2SCAN in VASP": -0.115}, {"member": "Pt on a site of W", "r2SCAN": -0.385, "PBEsol": -0.328, "RPBE": -0.332}], "agreement": {"margin": 0.01, "all methods": {"on_each_member's_sign": {"agree": 21, "disagree": 0}, "on_each_pair's_order": {"agree": 185, "disagree": 10, "too_close_to_tell": 15}}, "PBEsol against r2SCAN": {"on_each_member's_sign": {"agree": 21, "disagree": 0}, "on_each_pair's_order": {"agree": 186, "disagree": 10, "too_close_to_tell": 14}, "mean_difference": 0.0184, "mean_absolute_difference_as_percent_of_the_mean_size": 12.0, "mean_absolute_difference_in_changes_between_members_as_percent_of_their_mean_size": 21.2}, "RPBE against r2SCAN": {"on_each_member's_sign": {"agree": 21, "disagree": 0}, "on_each_pair's_order": {"agree": 188, "disagree": 8, "too_close_to_tell": 14}, "mean_difference": 0.017, "mean_absolute_difference_as_percent_of_the_mean_size": 11.5, "mean_absolute_difference_in_changes_between_members_as_percent_of_their_mean_size": 21.4}, "r2SCAN in VASP against r2SCAN": {"on_each_member's_sign": {"agree": 2, "disagree": 0}, "on_each_pair's_order": {"agree": 1, "disagree": 0}, "mean_difference": -0.0025, "mean_absolute_difference_as_percent_of_the_mean_size": 1.2, "mean_absolute_difference_in_changes_between_members_as_percent_of_their_mean_size": 0.5}}}]}